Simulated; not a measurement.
{"formula": "Lu15YO24", "space_group": "C2", "property": "band gap", "method": {"name": "HSE06, without phonons or spin–orbit coupling, but for the values that name the coupling", "program": "dft"}, "notes": ["The change that spin–orbit coupling makes to the gap is from HSE06 made self-consistent with it."], "structure": {"cell": {"a": 14.66, "b": 10.375, "c": 10.372, "beta": 134.95}, "sites": [["Lu", "2a", 0, -0.0003, 0], ["Lu", "2a", 0, 0.5, 0], ["Lu", "2b", 0, 0.0663, 0.5], ["Lu", "4c", 0.0331, 0.2822, 0.7838], ["Lu", "4c", 0.0337, 0.7836, 0.2833], ["Lu", "4c", 0.2493, 0.0326, 0.0319], ["Lu", "4c", 0.2496, 0.0333, 0.5332], ["Lu", "4c", 0.2494, 0.2836, 0.2493], ["Lu", "4c", 0.2492, 0.7821, 0.2484], ["Y", "2b", 0, 0.5653, 0.5], ["O", "4c", 0.1083, 0.1531, 0.0111], ["O", "4c", 0.1082, 0.653, 0.2055], ["O", "4c", 0.1083, 0.9131, 0.511], ["O", "4c", 0.1104, 0.4108, 0.71], ["O", "4c", 0.1192, 0.8808, 0.9778], ["O", "4c", 0.1201, 0.1859, 0.4789], ["O", "4c", 0.1199, 0.381, 0.2618], ["O", "4c", 0.1214, 0.6862, 0.7648], ["O", "4c", 0.1522, 0.1404, 0.7821], ["O", "4c", 0.1522, 0.4247, 0.0227], ["O", "4c", 0.1531, 0.9247, 0.2829], ["O", "4c", 0.1549, 0.6437, 0.5235]], "relaxed_in": "r²SCAN", "starting_structure": "a guess, made by putting other elements into another crystal's structure, and relaxing or resizing it with learned potentials"}, "values": {"band_gap_eV": 5.35, "gap_type": "direct", "valence_top_at": "Γ", "conduction_bottom_at": "Γ", "least_direct_gap_eV": 5.35, "band_gap_with_spin_orbit_eV": 5.32, "least_direct_gap_with_spin_orbit_eV": 5.32}, "ground_state": {"method": "r²SCAN", "program": "dft", "energy_above_hull_meV_per_atom": 1, "band_gap_eV": 4.09, "magnetic_order": "none"}, "notes_on_the_results": {"on_the_method": {"known_error": "In our tests on crystals other than halides to which it gave 4 to 6 eV, HSE06 missed 14 measured band gaps by 0.4 eV on average, nearly always too narrow, and 28 edges of absorption by as much, either way."}}, "run_times": {"this_property": ["HSE06 single point with band energies (40 atoms, 16 k-points, bands at 3 k-points): 93 s on 32 vCPUs (AMD EPYC).", "r²SCAN+SOC single point with band energies (40 atoms, 16 k-points, with a search for the band edges over many further k-points): 2.5 min on 16 vCPUs (AMD EPYC).", "HSE06 single point (40 atoms, 2×2×2 k-mesh): 44 s on 16 vCPUs (AMD EPYC).", "HSE06+SOC single point (40 atoms, 2×2×2 k-mesh): 3.0 min on 32 vCPUs (AMD EPYC).", "Together these used 3.3 vCPU-hours."]}}